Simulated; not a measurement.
{"formula": "ZrMnSb", "space_group": "Pnma", "property": "magnetocrystalline anisotropy and orbital moments", "method": {"name": "r²SCAN with spin–orbit coupling, in the projected form, by second variation, summed by tetrahedra, without the spins' canting", "program": "dft", "known_error": "On 20 ferromagnetic metals in our tests, given their measured structures and orders, it had the measured easy direction for 16 and the anisotropy constant within a factor of two for 10, but another order can reverse its sign. r²SCAN has no unique form for spins that can tilt. On 60 random magnets with small cells, in the DFT code but with smearing, older PAW data and coarser k-meshes, the spin–orbit part in its multicollinear form, which we trust less, differed from the projected form's by a median of 21%, and had the other sign for 6."}, "notes": ["These values belong to the calculated collinear order, which may well not be the real one, and another order would have others.", "The anisotropy is for 0 K, and includes the dipolar energy. We haven't tested the orbital moments against measurements.", "The remaining notes are on the crystal's structure and ground state.", "r²SCAN can give a metal moments that are too large, or that the real one lacks, and can choose the wrong order.", "r²SCAN's large moments on Mn made several metals' volumes over 5% too large in our tests."], "structure": {"cell": {"a": 7.057, "b": 4.067, "c": 8.255}, "sites": [["Zr", "4c", 0.0344, 0.25, 0.1705], ["Mn", "4c", 0.1363, 0.25, 0.5594], ["Sb", "4c", 0.2606, 0.25, 0.8674]], "relaxed_in": "r²SCAN", "starting_structure": "a guess, made by putting other elements into another crystal's structure, and relaxing or resizing it with learned potentials"}, "values": {"anisotropy_constant_MJ_per_m3": 0.33, "anisotropy_energy_meV_per_magnetic_atom": 0.12, "easy_axis": "b", "hard_axis": "a", "direction_is_clear_of_the_k_point_error": true, "orbital_moments_μB": {"spins along b": {"Zr": -0.001, "Mn": 0.031}, "spins along c": {"Zr": 0.005, "Mn": 0.032}}}, "ground_state": {"method": "r²SCAN", "program": "dft", "energy_above_hull_meV_per_atom": 14, "magnetic_order": "antiferromagnetic"}, "notes_on_the_results": {"notes": ["In the calculated order, spins are parallel out to 4.07 Å, and opposed in all of the Mn–Mn pairs at 4.73 Å and in all at 4.87 Å. The real crystal's pattern can be another.", "Spin–orbit coupling is added to the collinear state by second variation. In r²SCAN the spin moments within atomic spheres are Mn ±3.58 μB.", "The easiest direction is b. Spins along c cost 0.123 meV per magnetic atom more, and along a, the hardest, 0.144. The barrier between the first two is K = 0.333 MJ/m³, to within about 0.010 from the k-points and how they are summed.", "In meV per magnetic atom, the energy along c less that along b is made of +0.046 from spin–orbit coupling in second variation with smearing, −0.007 from removing the smearing and +0.084 from the dipolar fields between the atoms (without a sample's shape). Half the change in each element's spin–orbit energy is Zr +0.031, Mn +0.000, Sb +0.017. That splits what two elements cause together equally between them, and would add up to the first part if second order were exact.", "Orbital moments are means over a site's atoms, projected on orthogonalised (Löwdin) atomic orbitals, in second variation, and positive where parallel to the atom's spin.", "The dipolar part is summed over the spin density of the run without spin–orbit coupling. It leaves out each atom's field on itself, taking an atom to be all the points that lie nearest to it.", "In its projected form, r²SCAN sees the spin density only along the direction that is being tested, so a tilt of the spins away from that direction has no exchange field. Symmetry lets the spins cant when they lie along some of these directions. The projected form leaves out the energy of that canting, which can exceed the whole anisotropy, and reverse its sign.", "The finest k-mesh has 2,000 points. The directions' energies are summed on it by tetrahedra, which have no smearing but converge more slowly with the k-mesh. The density, the spin and orbital moments and the elements' shares have a Gaussian smearing of 0.1 eV. The PAW data and the cutoff, of 528 eV, are the defaults of the DFT code.", "The remaining notes are on the crystal's structure and ground state.", "Against the structure on which the magnetic orders were first compared, the lowest one's relaxation shifts atoms by up to 0.15 Å."]}, "run_times": {"this_property": ["r²SCAN single point (12 atoms, 250 k-points, spin-polarised): 3.5 min on 8 vCPUs (Intel Xeon).", "NumPy and SciPy, dipolar sum over the spin density: 18 s on 8 vCPUs (Intel Xeon).", "r²SCAN single point with force-theorem magnetic anisotropy, continued from the converged state (12 atoms, 250 k-points, 2,000-point k-mesh for the non-self-consistent bands, spin-polarised): 16 min on 8 vCPUs (Intel Xeon).", "Together these used 2.7 vCPU-hours."]}}